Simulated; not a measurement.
{"formula": "Rb4EuBr6", "space_group": "R-3c", "property": "magnetic ground state among collinear orders", "method": {"name": "r²SCAN+rVV10", "program": "dft", "known_error": "On compounds whose moments are Eu's in our tests, it told rightly whether a magnet has a net moment or is an antiferromagnet in 40 of 65, gave a net moment to 25 of the 51 antiferromagnets, and gave moments to all 6 that have no magnetic order. Its competing phases and elements may have used any of our builds. Put on one zero, their energies agreed within 0.13 meV per atom in nine of ten, but about one magnetic run in fifty ended in another state."}, "notes": ["The moments are spins alone, and a site's is that within a sphere whose radius is about 0.4 of its atom's shortest bond.", "r²SCAN can make the volume of a compound of divalent Eu 5% too small.", "r²SCAN puts europium's filled 4f states too high, so the real gap may be much wider than r²SCAN's."], "caution": "Some of these results are doubtful; see the notes after them.", "structure": {"cell": {"a": 13.194, "c": 16.422}, "sites": [["Rb", "6a", 0, 0, 0.25], ["Rb", "18e", 0.3781, 0, 0.25], ["Eu", "6b", 0, 0, 0], ["Br", "36f", 0.0319, 0.198, 0.3942]], "relaxed_in": "r²SCAN+rVV10", "starting_structure": "a guess, made by putting other elements into another crystal's structure, and relaxing or resizing it with learned potentials"}, "values": {"magnetic_order": "ferromagnetic", "kind_of_order_is_decided_in_this_method": false, "net_moment_μB_per_formula_unit": 7.0, "magnetisation_T": 0.2, "site_moments_μB": {"Eu": 6.89}, "list_of_orders": [{"order": "parallel spins", "energy_meV_per_magnetic_atom": 0}, {"order": "spins opposed in half of the Eu–Eu pairs at 8.09 Å", "energy_meV_per_magnetic_atom": 0.1}, {"order": "spins opposed in 2/3 of the Eu–Eu pairs at 8.09 Å", "energy_meV_per_magnetic_atom": 0.1}, {"order": "spins opposed in all of the Eu–Eu pairs at 8.09 Å", "energy_meV_per_magnetic_atom": 0.1}]}, "ground_state": {"method": "r²SCAN+rVV10", "program": "dft", "energy_above_hull_meV_per_atom": 9}, "notes_on_the_results": {"notes": ["By their coarse meshes of k-points, the list's energies can be several meV off.", "The magnetic order is undecided, since the lowest states are too close to rank with confidence. One of them has opposed spins and no net moment, and the values are for another. The spins lie 8.1 Å or more apart and hardly couple, so they would be paramagnetic at all but the lowest temperatures.", "This is the lowest state found from five collinear starts. The list's distances and energies, per Eu, are from rougher runs with fewer k-points, on the structure relaxed from parallel spins. An order that turns over less often, as with two layers up and two down, or unevenly, as with one spin in four, lies closer to parallel spins, at +0.1 meV per Eu with the full k-points, but isn't counted as the best other state. The list leaves out further states, from +0.1 up."]}}